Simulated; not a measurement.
{"formula": "GeAt2", "space_group": "R-3m", "property": "band gap", "method": {"name": "HSE06, without phonons or spin–orbit coupling, but for the values that name the coupling", "program": "dft", "known_error": "We have no test against measurement on compounds of Po or At, and in our tests on 56 of Tl, Pb or Bi, HSE06 without spin–orbit coupling missed the measured gap by 0.5 eV on average, and was usually too wide."}, "notes": ["HSE06's band edges were sought on its k-mesh, at points where the ground state's bands lie at or near their edges, and where its own levels pointed to a narrower gap. So a place that symmetry doesn't fix is usually taken from those bands, and is only rough.", "The change that spin–orbit coupling makes to the gap is from HSE06 made self-consistent with it.", "In our tests on 16 gaps under 4 eV, HSE06 with the coupling was 0.2 eV narrower than measured on average, and it can be 1 eV narrower in an ionic crystal.", "Coordinates of k are in the reciprocal axes of the conventional cell.", "The remaining notes are on the crystal's structure and ground state.", "Nearly all the compounds of At from which the hull is built are copies of like elements' compounds, so a missing competing phase is likelier than usual.", "Spin–orbit coupling, left out unless a result names it, is strong in At. In our r²SCAN tests it raised four astatides' formation energies by 0.2 eV per At atom, lowered KAtF₄'s by as much, and narrowed the astatides' gaps by up to 0.9 eV."], "values": {"band_gap_eV": 1.76, "gap_type": "indirect", "valence_top_at": "near k = (0.07, 0, 1.48)", "conduction_bottom_at": "zone-boundary point k = (0, 0, 1.5)", "least_direct_gap_eV": 1.79, "least_direct_gap_at": "zone-boundary point k = (0, 0, 1.5)", "band_gap_with_spin_orbit_eV": 1.11, "gap_type_with_spin_orbit": "direct, or nearly so", "least_direct_gap_with_spin_orbit_eV": 1.11}, "structure": {"cell": {"a": 4.309, "c": 21.278}, "sites": [["Ge", "3a", 0, 0, 0], ["At", "6c", 0, 0, 0.2479]], "relaxed_in": "r²SCAN+rVV10", "starting_structure": "a guess, made by putting other elements into another crystal's structure, with its cell estimated from like compounds, by learned potentials and a fit to DFT's volumes"}, "ground_state": {"method": "r²SCAN+rVV10", "program": "dft", "energy_above_hull_meV_per_atom": 0, "band_gap_eV": 1.45, "band_gap_with_spin_orbit_eV": 0.88, "magnetic_order": "none"}, "notes_on_the_results": {"notes": ["At their nearest, the two edges' k-points lie 0.11 Å⁻¹ apart."]}, "run_times": {"this_property": ["HSE06 single point with band energies, 2 runs (3 atoms): 11 s (32 k-points, bands at 1 k-point) and 34 s (196 k-points, bands at 2 k-points) on 16 vCPUs (Intel Xeon).", "HSE06+SOC single point with band energies (3 atoms, 32 k-points, bands at 1 k-point): 46 s on 16 vCPUs (Intel Xeon).", "Together these used 24 vCPU-minutes."]}}